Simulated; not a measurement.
{"reaction": "SiH(CH3)3 + SiH2 → CH3SiH2SiH(CH3)CH3", "what": "Insertion in the gas: SiH2 inserts into the Si–CH3 bond.", "about": "One reaction of two uncharged molecules in the gas. The first is a precursor for atomic layer or chemical vapour deposition, a fragment of one or the product of its earlier exchanges, and the other a co-reactant, etchant, by-product or radical that it may meet. Such reactions run where doses overlap, and are only analogues of those on a surface. The reaction was listed by rule, so the same pair may react faster in another way, and its molecules may never have been made. Each is taken as a monomer, though some, such as BH3 and many of Al's, dimerise. Formulas show which atoms are joined, and no multiple bonds.", "method": {"program": "PySCF 2.15.1, in Gaussian basis sets with density fitting. Elements beyond Kr have scalar-relativistic core potentials, and lighter ones no relativity.", "search": "The learned potential OrbMol-v2 searched each molecule's shapes, conformers and spins. It sought the path from random guesses with the bonds half made, and by drawing the free molecules together, and followed each saddle down on both sides. Isomers of one complex are taken to interconvert freely.", "structures": "The lowest few forms of each molecule and the lowest path's saddles were relaxed in ωB97X-D3(BJ), in def2-TZVP with def2-SVP on C and H. So were that path's intermediates, and the reactants' complex and the deepest one where the potential binds them by over 34 kJ/mol, in one whole spin. That functional also gave the harmonic vibrations (by finite differences), the dipoles, the Mayer bond orders and the Hirshfeld charges, whose free atoms are spherical, spin-restricted Hartree–Fock ones.", "energies": "Single points on those structures in def2-TZVPD, with no counterpoise correction. ωB97M-V is the main method, and each molecule has the spin that is lowest in it. Open shells are unrestricted, and so is a singlet saddle, pair's complex or molecule with a partly filled d shell, where ωB97X-D3(BJ) finds that lower. Those states were tested for stability only in that functional, from which the others start. The d⁰ molecules of Cr, Ru and Os were tested too, unless a doubt says otherwise, but are taken as open shells only where all four functionals prefer that by 8 kJ/mol or more, since exact exchange favours it. Other singlet molecules are restricted and untested. r²SCAN has no exact exchange, and usually puts barriers too low. Spin–orbit coupling is left out, but for the levels of free O, OH and halogen atoms, which are from separate first-order PBE0 runs in our DFT code.", "CCSD(T)": "On restricted Hartree–Fock orbitals with a frozen core, in def2-TZVPP, plus MP2's change on going to def2-QZVPP. It isn't extrapolated to a complete basis. Transition metals' outer s and p shells, and the d shells of Ga to Br and In to I, are correlated in these valence bases with no counterpoise correction, which overbinds their saddles and complexes (by up to 26 kJ/mol, or 39%, in a few tests in MP2).", "thermal_terms": "Ideal gases at 1 bar, of rigid rotors with unscaled harmonic vibrations, each in one conformer. The entropy of modes under about 100 cm⁻¹ is damped by Grimme's formula. All the methods share these terms.", "rates": "Transition-state theory from the free reactants over each saddle, with Eckart's tunnelling. That is in series with their meeting, as hard spheres 5 Å across, and with the products' parting, by detailed balance with such a meeting (or for a single product, with its falling apart at kT/h). They're forward rates, in the limit of high pressure, with any complex in a steady state. An error of 10 kJ/mol changes one eightfold at 300 °C. The shared entropies' error can be tenfold too, and isn't in the spread.", "starts": "The second search also started from like pairs' saddles."}, "known_errors": ["Against measurements on small molecules, ωB97M-V missed three of our five marks. Its reaction enthalpies are off by 7 kJ/mol on average (8%) in 27 cases with no transition metal, which passed, and by 20 (24%) in 14 with one, which missed. Its 16 rates of abstraction are off threefold on average, which passed. Its 12 other rates are off twentyfold, and their changes between like cases by 106%, which missed. The worst are its only two of transition metals: Ti(NMe2)4 with NH3 is ten million times too slow, for no known reason, and Fe(CO)4 with H2, which changes spin, 20,000 times too fast. Its 20 activation energies are off by 7 kJ/mol (42%), which missed. In that order CCSD(T), which lacks that Ti case, is off by 6%, 16%, elevenfold, eightfold and 21%. Four more cases have no calculated rate. Nearly all the rates are of silanes and germanes, and none is of Mo, W, Ru, Rh or Ir, nor of an exchange between centres, a silylation, an addition to an oxo or a transfer of O.", "In 47 random cases with a rate, most of them small, a separate search from other random starts gave one over ten times higher in 1 (2%), by 300,000 times, and over ten times lower in 2.", "DFT refines only the potential's lowest saddle for a stage, unless that fails. "], "molecules": {"SiH(CH3)3": {"spin": "singlet", "reacting_bonds": ["Si–C 1.87 Å, order 1.11"], "charges_e": ["Si +0.36"], "dipole_D": 0.64, "symmetry_number": 3}, "SiH2": {"spin": "singlet", "dipole_D": 0.27, "symmetry_number": 2}, "CH3SiH2SiH(CH3)CH3": {"spin": "singlet", "reacting_bonds": ["Si–Si 2.33 Å, order 0.93", "Si–C 1.88 Å, order 1.11"], "charges_e": ["Si +0.26", "Si +0.21"], "dipole_D": 0.77, "symmetry_number": 1}}, "the_parted_bond_in_the_product": "Si–C 3.49 Å, order 0.00", "reaction_enthalpy_at_298_K_kJ_mol": {"ωB97M-V": -207.5, "PW6B95-D3(BJ)": -223.2, "PBE0-D3(BJ)": -238.0, "r²SCAN-D4": -240.0, "CCSD(T)": -213.4, "range": "32.5 kJ/mol, 14% of their mean size", "signs": "agree"}, "of_which_zero_point_kJ_mol": 15.6, "reaction_entropy_at_298_K_J_mol_K": -136.2, "ωB97M-V_reaction_free_energy_at_1_bar_kJ_mol": {"100 °C": -156.1, "200 °C": -141.7, "300 °C": -127.3, "400 °C": -112.9}, "paths": [{"whole_spin": "singlet", "tries": 130, "path": "The lowest that one search found. A lower one may exist.", "another_search": "Those tries were in two searches, and the other's path is 0.6 powers of ten slower at 300 °C in ωB97M-V.", "stages": [{"saddle_between": "the reactants' complex and the product, by descents on the potential, whose saddle is like this one", "imaginary_mode_cm-1": "356i", "enthalpy_over_the_free_reactants_at_298_K_kJ_mol": {"ωB97M-V": 36.2, "PW6B95-D3(BJ)": 18.1, "PBE0-D3(BJ)": 7.8, "r²SCAN-D4": 4.9, "CCSD(T)": 40.1, "range": "35.2 kJ/mol, 164% of their mean size", "signs": "agree"}, "of_which_zero_point_kJ_mol": 12.2, "entropy_at_298_K_J_mol_K": -157.9, "parting": ["Si–C 2.12 Å, order 0.63"], "forming": ["Si–Si 2.42 Å, order 0.62", "Si–C 2.23 Å, order 0.55"], "charge_on_the_first_reactants_atoms_e": 0.07, "structure_Å": "C 0.00 0.00 0.00; H 0.25 0.76 0.76; H -0.50 0.47 -0.86; H 0.96 -0.39 -0.38; Si -1.83 -0.50 0.95; H -2.13 0.98 0.82; C -3.20 -1.28 -0.07; H -4.11 -0.66 -0.01; H -3.41 -2.30 0.28; H -2.90 -1.33 -1.13; C -1.84 -0.76 2.80; H -2.11 -1.80 3.05; H -2.56 -0.07 3.27; H -0.85 -0.55 3.23; Si -0.15 -2.17 0.46; H 1.19 -2.15 1.14; H 0.21 -2.52 -0.95"}], "lowest_complexes_found": [{"what": "the reactants' complex", "enthalpy_over_the_free_reactants_at_298_K_kJ_mol": {"ωB97M-V": -65.1, "PW6B95-D3(BJ)": -77.6, "PBE0-D3(BJ)": -85.7, "r²SCAN-D4": -88.3, "range": "23.2 kJ/mol, 29% of their mean size", "signs": "agree"}, "entropy_at_298_K_J_mol_K": -133.4, "parting": ["Si–C 1.86 Å, order 1.16"], "forming": ["Si–Si 2.80 Å, order 0.38", "Si–C 3.57 Å, order 0.00"], "other_bonds_between_the_two": ["H–Si 1.65 Å, order 0.43"], "charge_on_the_first_reactants_atoms_e": 0.18}]}], "rates": {"°C": [100, 200, 300, 400], "log10_rate_constant_cm3_per_molecule_and_s": {"ωB97M-V": [-19.7, -18.5, -17.7, -17.1], "PW6B95-D3(BJ)": [-17.2, -16.5, -16.0, -15.7], "PBE0-D3(BJ)": [-15.8, -15.4, -15.1, -14.9], "r²SCAN-D4": [-15.3, -15.0, -14.8, -14.6], "CCSD(T)": [-20.3, -18.9, -18.0, -17.4], "range": [5.0, 3.9, 3.2, 2.8]}, "ωB97M-V_log10_chance_per_collision": [-10.4, -9.2, -8.4, -7.9], "ωB97M-V_limited_at_300_°C_by": "a saddle", "ωB97M-V_tunnelling_factor_at_the_highest_saddle": [1.1, 1.1, 1.0, 1.0]}, "doubts": ["A single product has to lose its energy in collisions, so at a reactor's low pressure the rate can be far lower, or the product may fall apart in another way."], "run_times": ["search over shapes, conformers and spins, with the learned potential OrbMol-v2, 3 runs (3 to 17 atoms): 13 to 35 s each on 4 vCPUs (AMD EPYC, Intel Xeon).", "ωB97X-D3(BJ) relaxations and vibrations, and single points in four functionals, in PySCF, 2 runs (3 to 14 atoms): 13 to 213 s each on 4 vCPUs (AMD EPYC).", "ωB97X-D3(BJ) relaxations and vibrations, and single points in four functionals, in PySCF (17 atoms): 497 s on 8 vCPUs (AMD EPYC).", "search for a reaction's path, with the learned potential OrbMol-v2, 2 runs (17 atoms): 270 to 343 s each on 16 vCPUs (Intel Xeon).", "ωB97X-D3(BJ) saddle search and vibrations, and single points in four functionals, in PySCF, 2 runs (17 atoms): 338 to 451 s each on 8 vCPUs (AMD EPYC).", "ωB97X-D3(BJ) relaxation of a complex, its vibrations, and single points in four functionals, in PySCF, 2 runs (17 atoms): 334 to 378 s each on 8 vCPUs (AMD EPYC, Intel Xeon).", "CCSD(T) in a triple-zeta basis, and MP2 in that and a quadruple-zeta one, in PySCF, 3 runs (17 atoms): 861 to 1,235 s each on 16 vCPUs (AMD EPYC).", "CCSD(T) in a triple-zeta basis, and MP2 in that and a quadruple-zeta one, in PySCF (14 atoms): 525 s on 8 vCPUs (Intel Xeon).", "CCSD(T) in a triple-zeta basis, and MP2 in that and a quadruple-zeta one, in PySCF (3 atoms): 7 s on 4 vCPUs (AMD EPYC)."]}